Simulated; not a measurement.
{"formula": "Bi2MoO4(TeO3)2", "space_group": "C2/c", "property": "band gap", "method": {"name": "HSE06, without phonons or spin–orbit coupling, but for the values that name the coupling", "program": "dft", "known_error": "In our tests on 25 oxides of early transition metals to which it gave 2 to 4 eV, HSE06 missed the measured gap, mostly an edge of absorption, by 0.4 eV on average, and was usually too wide."}, "notes": ["The change that spin–orbit coupling makes to the gap is from HSE06 made self-consistent with it.", "HSE06's band edges weren't searched for again with the coupling, so its gap with that may really be narrower.", "Coordinates of k are in the reciprocal axes of the conventional cell."], "caution": "The crystal's structure or ground state is in some doubt; see the notes after the results.", "values": {"band_gap_eV": 3.41, "gap_type": "indirect", "valence_top_at": "zone-boundary point k = (1, 0, 0)", "conduction_bottom_at": "zone-boundary point k = (0.5, 0.5, 0)", "least_direct_gap_eV": 3.5, "least_direct_gap_at": "zone-boundary point k = (0.5, 0.5, 0)", "band_gap_with_spin_orbit_eV": 3.23, "least_direct_gap_with_spin_orbit_eV": 3.32}, "structure": {"cell": {"a": 12.523, "b": 5.622, "c": 12.154, "beta": 90.75}, "sites": [["Bi", "8f", 0.0914, 0.2431, 0.0467], ["Mo", "4e", 0, 0.8131, 0.25], ["Te", "8f", 0.193, 0.2672, 0.358], ["O", "8f", 0.0023, 0.0926, 0.8994], ["O", "8f", 0.0758, 0.3933, 0.4379], ["O", "8f", 0.1093, 0.3796, 0.7405], ["O", "8f", 0.1173, 0.1135, 0.2436], ["O", "8f", 0.2185, -0.0018, 0.4495]], "relaxed_in": "r²SCAN+rVV10", "starting_structure": "a guess, made by putting other elements into another crystal's structure, and relaxing or resizing it with learned potentials"}, "ground_state": {"method": "r²SCAN+rVV10", "program": "dft", "energy_above_hull_meV_per_atom": 0, "band_gap_eV": 2.61, "band_gap_with_spin_orbit_eV": 2.47, "magnetic_order": "none"}, "notes_on_the_results": {"notes": ["The remaining notes are on the crystal's structure and ground state.", "The ground state's band edges weren't searched for again with spin–orbit coupling, so its gap with that may be too wide."]}, "run_times": {"this_property": ["HSE06 single point with band energies, 2 runs (30 atoms): 20 s (9 k-points, bands at 2 k-points) and 41 s (24 k-points, bands at 4 k-points) on 16 vCPUs (AMD EPYC).", "HSE06+SOC single point with band energies (30 atoms, 9 k-points, bands at 2 k-points): 90 s on 32 vCPUs (AMD EPYC).", "Together these used 64 vCPU-minutes."]}}